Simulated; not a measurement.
{"property": "binding of a point defect to a dislocation", "host": "Ir", "host_structure": "fcc", "dislocation": "1/2⟨110⟩ edge dislocation", "burgers_vector": "1/2⟨110⟩, 2.71 Å long", "line": "⟨112⟩", "glide_plane": "{111}", "defect": "Mo in place of Ir", "series": ["Substitutes for Ir, and its vacancy, at the 1/2⟨110⟩ edge dislocation in Ir, by defect", "Mo in place of Ir at the dislocations of Ir, by dislocation", "Substitutional Mo at the 1/2⟨110⟩ edge dislocation in fcc elements, by host"], "definition": "The defect's energy in the perfect crystal less that at its best place found at the core, each over the same cell without it, so that a positive value means attraction. The defect is defined by the atoms added and removed, and may take any shape.", "cell": "A periodic cell of 744 atoms, 9.4 Å long along the line, has two straight dislocations of opposite sign. Each lies 24 Å from the nearest other, and the cell was strained to cancel its mean normal stresses across the line, which leaves shear stresses of up to 1.7 GPa. Like dislocations repeat every 42 Å on a glide plane, which makes a split or spread core narrower than a lone one. One dislocation takes the defect.", "method": "Plane-wave PAW DFT in our DFT code, at 0 K, with no vibrations or spin–orbit coupling. Every run has a cutoff of 330 eV (the middle of its fade, and below the program's default for many elements), with our DFT code's larger frozen core for Ir, and Gaussian smearing of 0.25 eV. PBEsol relaxed the structures, at its own lattice. The values in r²SCAN and RPBE are single points on those, scaled to each one's own volume. Each supercell's energy follows our DFT code's search for lower electronic states, magnetic ones included. The reference is a perfect supercell of 288 atoms with the same length along the line. Forces are under 0.02 eV/Å, with the atoms over 11 Å across the line from the defect held, on a 1×1×2 k-mesh that is shifted by a quarter step. Half-shifted meshes of 2×2×7 and 3×3×7 in the two cells, run from the same moments with no new search, change PBEsol's binding by -0.01 eV, which is added to each method's value. They also decide between places within 0.08 eV.", "search": "At the core the learned potential PET-MAD made 47 relaxations, from unlike sites and from random leaps. DFT relaxed 6 structures: the lowest of those and some sites picked for their strain or bonding. The perfect crystal was searched likewise, with 1 in DFT.", "known_errors": "This kind of calculation narrowly missed its check against measurements. r²SCAN gave 9 of 13 bindings within a factor of 1.5 (median error 18%), while H in Al, N in Fe, O in Ta and Ag in Al were 36 to 70% too weak. Differences between like cases had 13 of 16 signs right, but a median error of 53%, where 50% was allowed. That covers only the hosts Al, Fe, Ni, Cu, Ag, Ta and W. In a test with embedded-atom potentials, this cell bound a vacancy 16% more strongly in Al and 26% more strongly in Cu than a cell over twice as wide. In 5 DFT repeats, a line at least half as long again changed the binding by 0.015 eV (3%) on average. In 11 random cases, a search twice as wide and from another seed changed none by over 0.03 eV (3%). On nine bindings in Al, Cu, Mo and W, eight of them in smaller cells, r²SCAN in VASP differed by 0.012 eV (2%) on average, and by at most 0.035 eV (9%). On 27 in Al, Nb and Ta it differed by 0.029 eV (4%) on average, and most for Fe, whose moments differed too: by 0.12 eV (14%) in Ta, and by 0.23 eV in Nb, where our DFT code found no binding. In 58 tests of r²SCAN, PBEsol and RPBE on small cells, these settings gave forces within 0.5% of those at 600 eV with the default cores.", "binding_energy_eV": {"PBEsol": 0.39, "r²SCAN": 0.44, "RPBE": 0.36}, "agreement": "All find attraction. They span 0.08 eV, or 20% of their mean size.", "by_place": {"about": "PBEsol's binding at each unlike place that it relaxed, on the relaxations' mesh, plus the finer meshes' change of the best place's binding. So the other rows can be 0.1 eV off.", "columns": ["x from the core's middle (Å)", "y", "the clean site's volume (% over the crystal's)", "nearest atoms", "binding (eV)"], "rows": [[-0.2, 1.3, 5.8, "12 Ir at 2.58–2.88 Å", 0.39], [1.2, 1.3, 6.6, "12 Ir at 2.58–2.93 Å", 0.36], [-3.1, 1.3, 8.3, "12 Ir at 2.60–3.02 Å", 0.26], [18.2, -0.3, 0.0, "12 Ir at 2.69–2.70 Å", 0.0, "between the dislocations"], [3.7, -3.2, -3.4, "12 Ir at 2.59–2.72 Å", 0.0], [-4.1, -0.9, -2.1, "11 Ir at 2.56–2.75 Å", -0.24]]}, "structures_in_PBEsol": {"about": "Of the main states. Atoms are given in Å from the guest, with z along the line, and at the core y normal to {111}. The crystal's nearest neighbours are 2.71 Å apart. A Löwdin charge depends on its basis, and suits only a comparison of the two places.", "clean_core": {"atoms_unlike_the_crystal's_by_common_neighbour_analysis_in_4.69_ang_of_line": {"hcp": 8, "other": 9}}, "at_the_core": {"ang_from_the_core's_middle": 1.3, "side": "away from the extra half-plane (stretched)", "clean_site's_Voronoi_volume_percent_over_the_crystal's": 5.8, "nearest_atoms": "12 Ir at 2.58–2.88 Å", "ang_off_its_site": 0.02, "host_atoms_that_moved_over_0.3_bonds": 0, "Lowdin_charge_e": 0.18, "moment_added_to_the_cell_muB": 0.0, "atoms": ["Mo 0.00 0.00 0.00", "Ir 0.01 -2.18 -1.37", "Ir 1.41 2.15 0.60", "Ir -1.40 2.16 0.60", "Ir -1.41 0.04 2.35", "Ir 1.41 0.03 2.35", "Ir -1.29 -2.20 1.02", "Ir 1.30 -2.20 1.02", "Ir 0.00 2.14 -1.74", "Ir 1.45 0.01 -2.36", "Ir -1.45 0.01 -2.36", "Ir 2.87 0.02 -0.03", "Ir -2.88 0.04 -0.04", "Ir -2.56 -2.26 -1.29", "Ir 2.58 -2.27 -1.30", "Ir 0.01 2.18 2.97", "Ir 2.92 2.16 -1.76", "Ir 0.01 -2.24 3.36", "Ir -2.92 2.17 -1.76"]}, "in_the_perfect_crystal": {"nearest_atoms": "12 Ir at 2.69–2.70 Å", "ang_off_its_site": 0.0, "host_atoms_that_moved_over_0.3_bonds": 0, "Lowdin_charge_e": 0.14, "moment_added_to_the_cell_muB": 0.0, "atoms": ["Mo 0.00 0.00 0.00", "Ir 1.35 0.00 2.33", "Ir -1.35 0.00 2.33", "Ir -1.35 0.00 -2.33", "Ir 1.35 0.00 -2.33", "Ir 2.69 0.00 0.00", "Ir 0.00 -2.20 1.56", "Ir 1.35 -2.20 -0.78", "Ir -2.69 0.00 0.00", "Ir -1.35 -2.20 -0.78", "Ir 0.00 2.20 -1.56", "Ir -1.35 2.20 0.78", "Ir 1.35 2.20 0.78", "Ir 2.71 -2.21 1.56", "Ir -2.71 2.21 -1.56", "Ir -2.71 -2.21 1.56", "Ir 2.71 2.21 -1.56", "Ir 0.00 -2.21 -3.13", "Ir 0.00 2.21 3.13"]}}, "run_times": ["PBEsol relaxation of the host alone in the dipole's cell, with a search for lower electronic states, in our DFT code (744 atoms): 332 s on one H200.", "a search of a defect's sites and shapes, with the learned potential PET-MAD, 2 runs (288 to 744 atoms): 154 to 358 s each on 16 vCPUs (AMD EPYC).", "PBEsol relaxation of the defect in the dipole's cell, with a search for lower electronic states, in our DFT code, 5 runs (744 atoms): 305 to 334 s each on one H200.", "PBEsol relaxation of the defect in the dipole's cell, with a search for lower electronic states, in our DFT code (744 atoms): 341 s on one H100.", "PBEsol single point of the host alone in the dipole's cell, on a finer mesh, in our DFT code (744 atoms): 432 s on one H100.", "PBEsol single point of the defect in the dipole's cell, on a finer mesh, in our DFT code (744 atoms): 269 s on one H200.", "PBEsol single point of the defect in the dipole's cell, on a finer mesh, in our DFT code (744 atoms): 412 s on one H100.", "r²SCAN single point of the defect in the dipole's cell, with a search for lower electronic states, in our DFT code (744 atoms): 442 s on one H200.", "r²SCAN single point of the host alone in the dipole's cell, with a search for lower electronic states, in our DFT code (744 atoms): 437 s on one H100.", "RPBE single point of the defect in the dipole's cell, with a search for lower electronic states, in our DFT code (744 atoms): 272 s on one H200.", "RPBE single point of the host alone in the dipole's cell, with a search for lower electronic states, in our DFT code (744 atoms): 259 s on one H100.", "PBEsol relaxation of the host alone in the perfect supercell, with a search for lower electronic states, in our DFT code (288 atoms): 1,248 s on 16 vCPUs (AMD EPYC).", "PBEsol relaxation of the defect in the perfect supercell, with a search for lower electronic states, in our DFT code (288 atoms): 2,878 s on 16 vCPUs (AMD EPYC).", "PBEsol single point of the host alone in the perfect supercell, on a finer mesh, in our DFT code (288 atoms): 49 s on one H200.", "PBEsol single point of the defect in the perfect supercell, on a finer mesh, in our DFT code (288 atoms): 55 s on one H100.", "r²SCAN single point of the defect in the perfect supercell, with a search for lower electronic states, in our DFT code (288 atoms): 2,775 s on 16 vCPUs (AMD EPYC).", "r²SCAN single point of the host alone in the perfect supercell, with a search for lower electronic states, in our DFT code (288 atoms): 2,017 s on 16 vCPUs (AMD EPYC).", "RPBE single point of the defect in the perfect supercell, with a search for lower electronic states, in our DFT code (288 atoms): 1,617 s on 16 vCPUs (AMD EPYC).", "RPBE single point of the host alone in the perfect supercell, with a search for lower electronic states, in our DFT code (288 atoms): 1,355 s on 16 vCPUs (AMD EPYC)."]}